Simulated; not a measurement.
{"formula": "SrY2Si2S8", "space_group": "Cc", "property": "Bader charges", "method": {"name": "r²SCAN, with Bader's analysis of the density", "program": "our DFT code", "known_error": "In our tests on over 100 crystals, our DFT code's and VASP's mean charges of an element differed by 0.01 e in the median, and by about 0.3 e at most, in perchlorates, where our DFT code's match a calculation with all the electrons."}, "notes": ["A Bader charge is not an oxidation state: in a salt it's usually smaller, and in an alloy it also counts how the atoms share the space.", "Our own script averages the atoms' charges, and gives any maximum of the density on a bond between two like atoms of a non-metal or metalloid to those atoms.", "The remaining notes are on the crystal's structure and ground state.", "The gap in r²SCAN is typically 20 to 30% too narrow, by our tests."], "values": {"mean_charges_e": {"Sr": 1.59, "Y": 2.08, "Si": 2.72, "S": -1.4}, "mean_basin_volumes_Å3": {"Sr": 19.5, "Y": 15.2, "Si": 5.3, "S": 30.0}}, "structure": {"cell": {"a": 15.244, "b": 9.079, "c": 10.101, "beta": 120.72}, "sites": [["Sr", "4a", 0, 0.0708, 0], ["Y", "4a", 0.1712, 0.4282, 0.4868], ["Y", "4a", 0.3264, 0.0986, 0.9985], ["Si", "4a", 0.0877, 0.2689, 0.7254], ["Si", "4a", 0.2572, 0.2358, 0.2692], ["S", "4a", 0.0019, 0.2708, 0.4801], ["S", "4a", 0.0067, 0.4047, 0.7957], ["S", "4a", 0.1062, 0.0594, 0.8255], ["S", "4a", 0.1115, 0.3221, 0.1937], ["S", "4a", 0.2369, 0.3472, 0.7951], ["S", "4a", 0.2665, 0.0166, 0.2068], ["S", "4a", 0.3235, 0.3634, 0.1637], ["S", "4a", 0.3341, 0.2437, 0.5143]], "relaxed_in": "r²SCAN", "starting_structure": "a guess, made by putting other elements into another crystal's structure, and relaxing or resizing it with learned potentials"}, "ground_state": {"method": "r²SCAN", "program": "our DFT code", "energy_above_hull_meV_per_atom": 0, "magnetic_order": "none"}, "run_times": {"this_property": ["Our DFT code, r²SCAN single point with Bader charges (26 atoms, 72 k-points): 27 s on 16 vCPUs (AMD EPYC)."]}}